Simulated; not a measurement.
{"series": "Adsorption of SiMe3(NMe2) on β-Ga₂O₃(010)", "what_changes": "how the surface is ended", "about": "These values are gathered from the members' own records, and the series may have further members that aren't given here. A pair of members is compared in the methods that have both. The methods disagree on it if two put it in opposite orders, each by more than any stated margin, and it's otherwise too close to tell if one is within that margin. Signs are counted likewise. A percentage is null where the mean size is within the margin. Agreement between methods doesn't show that they're right.", "quantities": [{"quantity": "adsorption energy, in eV", "methods_and_checks": ["Plane-wave PAW DFT, with one adsorbate in a periodic slab's cell. A learned potential proposed the poses, r²SCAN+rVV10 relaxed the best, and the other functionals took its lowest structure, which they relaxed again on metals and left as it was elsewhere, so another form may be lower in them. Each value is for the lowest structure found in which the adsorbate stays whole, counted from the clean slab and the free adsorbate, and is negative for binding. A member that reacted in every start, or in effect in its lowest structure, is missing. Reactions weren't searched for and no barrier was calculated, so a member with no remark on a lower product may be only metastable too. Members can also differ in their cell, as each one's coverage shows, and unlike surfaces in their slab's thickness and in how fully they're ended."], "members": [{"member": "bare β-Ga₂O₃(010)", "note": "0.7 per nm²; N bonded to the surface's Ga at 2.06 Å; counted from a metastable form of the clean slab; its class is unchecked against measurements", "r²SCAN+rVV10": -2.08, "rev-vdW-DF2": -1.76, "RPBE-D3": -1.65, "HSE06-D3": -2.04, "ωB97M-V": -2.11}, {"member": "fluorinated β-Ga₂O₃(010), with 2.9 terminal F and 8.7 bridging F per nm²", "note": "0.7 per nm²; N bonded to the surface's Ga at 2.06 Å; counted from a metastable form of the clean slab; its class is unchecked against measurements", "r²SCAN+rVV10": -1.85, "rev-vdW-DF2": -1.57, "RPBE-D3": -1.42, "HSE06-D3": -1.73, "ωB97M-V": -1.85}, {"member": "hydroxylated β-Ga₂O₃(010), with 5.8 terminal OH and 5.8 bridging OH per nm²", "note": "0.7 per nm²; hydrogen-bonded; counted from a metastable form of the clean slab; its class is unchecked against measurements", "r²SCAN+rVV10": -0.95, "rev-vdW-DF2": -0.88, "RPBE-D3": -0.92, "HSE06-D3": -0.97, "ωB97M-V": -0.91}], "agreement": {"margin": 0.05, "all methods": {"on_each_member's_sign": {"agree": 3, "disagree": 0}, "on_each_pair's_order": {"agree": 3, "disagree": 0}}, "rev-vdW-DF2 against r²SCAN+rVV10": {"on_each_member's_sign": {"agree": 3, "disagree": 0}, "on_each_pair's_order": {"agree": 3, "disagree": 0}, "mean_difference": 0.223, "mean_absolute_difference_as_percent_of_the_mean_size": 13.7, "mean_absolute_difference_in_changes_between_members_as_percent_of_their_mean_size": 22.1}, "RPBE-D3 against r²SCAN+rVV10": {"on_each_member's_sign": {"agree": 3, "disagree": 0}, "on_each_pair's_order": {"agree": 3, "disagree": 0}, "mean_difference": 0.297, "mean_absolute_difference_as_percent_of_the_mean_size": 18.2, "mean_absolute_difference_in_changes_between_members_as_percent_of_their_mean_size": 35.4}, "HSE06-D3 against r²SCAN+rVV10": {"on_each_member's_sign": {"agree": 3, "disagree": 0}, "on_each_pair's_order": {"agree": 3, "disagree": 0}, "mean_difference": 0.0467, "mean_absolute_difference_as_percent_of_the_mean_size": 3.7, "mean_absolute_difference_in_changes_between_members_as_percent_of_their_mean_size": 12.4}, "ωB97M-V against r²SCAN+rVV10": {"on_each_member's_sign": {"agree": 3, "disagree": 0}, "on_each_pair's_order": {"agree": 3, "disagree": 0}, "mean_difference": 0.00333, "mean_absolute_difference_as_percent_of_the_mean_size": 1.4, "mean_absolute_difference_in_changes_between_members_as_percent_of_their_mean_size": 6.2}}}]}